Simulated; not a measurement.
{"material": "Fm-3m TbAs(100) on I4/mmm Bi₂O₂Te(112)", "family": "metals on semiconductors and insulators", "design": {"substrate": "Bi2O2Te", "film": "TbAs", "fit": 1}, "method": "One abrupt interface between two stoichiometric slabs in vacuum, at 0 K, with the film strained to the substrate. Indices are on the axes of each space group's standard setting. Each crystal was relaxed beforehand in r²SCAN+rVV10 in VASP. The learned potential PET-MAD ranked its faces and endings, and with D3 chose the arrangement, and but for magnetic metals and some other magnets set the film's thinning and inner displacements and each slab's far face, which DFT holds as they are. r²SCAN+rVV10 in our DFT code (PAW, 480 eV, dipole correction) relaxed up to 6 Å on each side of the interface, and the same atoms of each slab alone, for up to three pairs of endings. The values are those of the pair with the highest work of separation less the cost of its two cuts, which is the potential's less what the bare slabs gain in DFT. Band edges are those of the unstrained bulk crystals in HSE06, plus any spin–orbit shift, lined up by the atoms' potentials in each slab's middle, and followed to the interface along any field there. The spin–orbit shifts of Bi₂O₂Te are HSE06's own, on that build. They're how far the whole zone's edges move, against the mean potential, when the coupling is turned on.", "check_against_measurements": {"summary": "The barriers were compared with published measurements on 249 pairs, whatever face was measured and with a pair's two barriers related by its measured gap, and were 0.45 eV off for electrons and 0.53 for holes (root mean square), with the largest misses on wide gaps. Their differences between two substrates under one metal beat predicting none, though for electrons only narrowly without the gaps of over 5 eV, but those between two metals on one substrate didn't: they were 0.44 eV off against 0.38, though 70% of those measured at 0.2 eV or more had the right sign. The works were compared with those of 62 pairs, mostly from liquid drops on ceramics or glass and then raised by 28% (the median by which the solid metals' calculated surface energies exceed their liquids' measured surface tensions), and were 0.76 J/m² too high on average, most of all on nitrides, SiC and diamond, and their differences were worse than predicting none (1.04 against 0.54 J/m²). The dipole is unchecked. Where two metals' barriers were calculated to differ by 0.65 eV or more, the measured difference was typically a third of that, so a ranking of metals is the calculation's, and may not hold in real contacts. The 25 electron barriers that were calculated at 0.6 eV or less, with 1.5 eV or more for holes, were 0.5 eV too low on average. About a fifth of the library was added after this comparison: most of its magnets, ordered alloys and semimetals, every crystal of over 24 atoms, and those with Pr, Nd or a noble gas. Eleven electron barriers with those metals, seven of them Cr's, were then 0.77 eV off, or 0.43 without Cr on BN, which was 2.2 eV too low. Three more were stopped unfinished.", "properties": {"electron barrier": {"bar": "missed, with an error in a change of substrate of 0.63 eV, against a bar of 0.40 and 1.31 for predicting no change", "least_change_taken_as_resolved": "0.65 eV"}, "hole barrier": {"bar": "missed, with an error in a change of substrate of 0.80 eV, against a bar of 0.40 and 1.71 for predicting no change", "least_change_taken_as_resolved": "0.8 eV"}}, "failed": {"a barrier's change between two metals on one substrate": "an error of 0.44 eV, against a bar of 0.40 and 0.38 for predicting no change", "work of separation": "an error in a change of 1.04 J/m², against a bar of 0.45 and 0.54 for predicting no change"}}, "known_limit": "Against measurements of liquid metals on crystals with a gap, this method's works of separation did worse than predicting no change. They are those of ideal, clean faces, and can be many times the measured ones, above all on diamond, SiC and nitrides. Where our DFT code holds a lanthanide's 4f shell in the core, it uses pslibrary's PAW files with an added f projector. That projector was set by agreement with VASP, so a repeat in VASP isn't wholly independent. Our DFT code often warns that a k-mesh, which is shifted off Γ, lacks the crystal's symmetry. For 107 bulk crystals with that warning, the HSE06 gaps were within 0.1 eV of VASP's. Its effect on the slabs is untested.", "warnings": ["The 4f electrons of Tb are held in the core, as for a trivalent atom, by pslibrary's PAW files with an added f projector that was set by agreement with VASP.", "Nothing tests how far the two crystals would react in time, or whether this interface could be grown. Other faces, endings or oxygen contents can give very different values."], "caution": "Some of these results are doubtful; see the notes after them.", "substrate": {"formula": "Bi2O2Te", "space_group": "I4/mmm", "lattice_lengths_A": [3.98, 3.98, 12.696], "face": "(112)", "cells_in_the_ending": 1, "outer_planes_before_relaxing": "Bi, O₂Te at 0.8 Å, Bi at 1.6 Å, Bi at 2.6 Å", "on_the_relaxed_bare_face": "each element's outermost atom lies at a depth of 0.0 Å for Bi, 0.3 Å for Te and 0.5 Å for O", "hse06_gap_eV": 0.1, "r2scan_rvv10_gap_without_spin_orbit_coupling_eV": 0.18, "spin_orbit_coupling_included": true, "bare_ionisation_energy_eV": 4.64, "bare_electron_affinity_eV": 4.55}, "film": {"formula": "TbAs", "space_group": "Fm-3m", "lattice_lengths_A": [5.824, 5.824, 5.824], "face": "(100)", "cells_in_the_ending": 1, "outer_planes_before_relaxing": "TbAs, TbAs at 2.9 Å", "on_the_relaxed_bare_face": "each element's outermost atom lies at a depth of 0.0 Å for As and 0.1 Å for Tb", "note": "The lattice lengths are the unstrained crystal's, and the bare levels the strained film's.", "bare_work_function_eV": 3.97}, "fit": "7 cells of TbAs(100) on 3 of Bi₂O₂Te(112), with [013] along [3-1-1], in 117.2 Å² and 191 atoms; the film is strained by +1.8% and −3.0% in the plane and +0.4% along its normal", "values": {"electron_barrier_eV": null, "hole_barrier_eV": null, "work_of_separation_J_per_m2": 0.68, "shortest_distance_across_A": 2.37, "interface_dipole_eV": null}, "standard_errors": {"electron_barrier_eV": null, "hole_barrier_eV": null, "interface_dipole_eV": null}, "definitions": {"electron_barrier_eV": "The substrate's conduction edge less the Fermi level.", "hole_barrier_eV": "The Fermi level less the substrate's valence edge.", "work_of_separation_J_per_m2": "The energy to part the interface into two relaxed slabs, with the film still strained.", "shortest_distance_across_A": "The shortest distance between an atom of the substrate and one of the film.", "interface_dipole_eV": "How far joining raises the film's levels against the substrate's, from where a common vacuum level puts them.", "standard_errors": "Rough allowances for tied endings, a field in a slab, charge in r²SCAN's bands or a semimetal's gap on the k-mesh. They aren't statistical, and leave out the method's own error."}, "search": ["the learned potential PET-MAD, with D3's dispersion, relaxed 32 placings, and has a work of separation of 0.74 J/m² for this one", "Bi₂O₂Te ends, before relaxing and in one cell of its face, in Bi, O₂Te at 0.8 Å, Bi at 1.6 Å, Bi at 2.6 Å", "TbAs ends, before relaxing and in one cell of its face, in TbAs, TbAs at 2.9 Å", "the potential has no spin, and was given Y in place of Tb"], "other_endings": [], "bonding": "shortest distance across 2.37 Å (Tb–O, the film's atom first); contacts within 1.17 times their covalent radii and 0.7 Å of both atoms' shortest: Tb–O 2.6 per nm² at 2.37–2.43 Å, As–Bi 1.7 per nm² at 2.79–2.80 Å, Tb–Te 2.6 per nm² at 3.18–3.80 Å, Tb–Bi 0.9 per nm² at 3.24 Å", "structure": {"cell_A": [[5.628, 6.944, 0.0], [-11.256, 6.944, 0.0], [0.0, 0.0, 46.08]], "symbols": "Bi O O Te Bi Bi O O Te Bi Bi O O Te Bi Bi O O Te Bi Bi O O Te Bi Bi O O Te Bi Bi O O Te Bi Bi O O Te Bi Bi O O Te Bi Bi O O Te Bi Bi O O Te Bi Bi O O Te Bi Bi O O Te Bi Bi O O Te Bi Bi O O Te Bi Bi O O Te Bi Bi O O Te Bi Bi O O Te Bi Bi O O Te Bi Bi O O Te Bi Bi O O Te Bi Bi O O Te Bi Bi O O Te Bi Bi O O Te Bi Bi O O Te Bi Bi O O Te Bi Bi O O Te Bi Tb As Tb As Tb As Tb As Tb As Tb As Tb As Tb As Tb As Tb As Tb As Tb As Tb As Tb As Tb As Tb As Tb As Tb As Tb As Tb As Tb As Tb As Tb As Tb As Tb As Tb As Tb As Tb As", "substrate_atoms": 135, "positions_from_the_learned_potential_A": [[-2.81, 7.43, 6.66], [-7.12, 5.73, 7.09], [-4.14, 12.68, 7.09], [-5.63, 9.07, 6.91], [-2.82, 11.05, 7.79], [-5.63, 13.21, 8.62], [-4.2, 11.44, 9.55], [-7.06, 4.5, 9.55], [-2.82, 7.99, 9.54], [-0.0, 9.81, 10.28], [-2.81, 12.01, 11.33], [-1.41, 10.31, 12.11], [-4.22, 10.31, 12.11], [-5.63, 13.79, 12.11], [-2.81, 8.62, 12.9], [-5.63, 10.87, 13.9], [-4.22, 9.17, 14.69], [-1.41, 9.17, 14.69], [-8.44, 5.7, 14.69], [-0.0, 7.48, 15.47], [-2.81, 9.73, 16.47], [-1.41, 8.03, 17.26], [-4.22, 8.03, 17.26], [-5.63, 11.51, 17.26], [-8.44, 6.34, 18.05], [-5.63, 8.59, 19.04], [-9.85, 6.89, 19.83], [-7.04, 6.89, 19.83], [-2.81, 10.37, 19.83], [-5.63, 5.2, 20.62], [-2.81, 7.45, 21.62], [-7.04, 5.75, 22.4], [-4.22, 12.7, 22.4], [-5.63, 9.22, 22.4], [-2.82, 11.01, 23.16], [-5.6, 13.17, 24.21], [-4.22, 11.49, 25.01], [-7.04, 4.61, 24.93], [-2.87, 8.07, 24.9], [0.1, 9.91, 25.74], [-2.78, 11.9, 26.74], [-1.42, 10.26, 27.31], [-4.09, 10.27, 27.54], [-5.66, 6.73, 27.56], [-2.66, 8.55, 27.81], [-8.44, 7.43, 6.66], [4.14, 5.73, 7.09], [1.48, 5.73, 7.09], [-0.01, 2.13, 6.91], [2.81, 4.11, 7.79], [-0.0, 6.27, 8.62], [1.43, 4.5, 9.55], [-7.06, 11.44, 9.55], [-8.44, 7.99, 9.54], [-5.63, 9.81, 10.28], [2.81, 5.06, 11.33], [-7.04, 10.31, 12.11], [1.41, 3.37, 12.11], [-0.0, 6.84, 12.11], [-8.44, 8.62, 12.9], [0.0, 3.92, 13.9], [1.41, 2.23, 14.69], [-7.04, 9.17, 14.69], [2.81, 5.7, 14.69], [-5.63, 7.48, 15.47], [-8.44, 9.73, 16.47], [-7.04, 8.03, 17.26], [-9.85, 8.03, 17.26], [-0.0, 4.56, 17.26], [2.81, 6.34, 18.05], [0.0, 1.64, 19.04], [1.41, 6.89, 19.83], [4.22, 6.89, 19.83], [-8.44, 10.37, 19.83], [-5.63, 12.14, 20.62], [-8.44, 7.45, 21.62], [4.22, 5.75, 22.4], [1.41, 5.75, 22.4], [-0.0, 2.28, 22.4], [2.85, 4.05, 23.21], [0.05, 6.34, 24.14], [1.41, 4.66, 25.04], [-7.05, 11.52, 25.13], [-8.47, 8.09, 24.92], [-5.68, 9.84, 26.12], [2.83, 5.11, 26.85], [-7.13, 10.36, 27.93], [1.36, 3.53, 27.63], [5.57, 6.97, 27.63], [-8.71, 8.55, 28.0], [2.81, 7.43, 6.66], [-1.49, 5.73, 7.09], [-4.14, 5.73, 7.09], [-0.01, 9.07, 6.91], [-2.82, 4.11, 7.79], [-5.63, 6.27, 8.62], [-4.2, 4.5, 9.55], [-1.43, 4.5, 9.55], [2.81, 7.99, 9.54], [-0.0, 2.87, 10.28], [-2.81, 5.06, 11.33], [-1.41, 3.37, 12.11], [-4.22, 3.37, 12.11], [-5.63, 6.84, 12.11], [2.81, 8.62, 12.9], [-5.63, 3.92, 13.9], [1.41, 9.17, 14.69], [-1.41, 2.23, 14.69], [-2.81, 5.7, 14.69], [-0.0, 0.54, 15.47], [-2.81, 2.78, 16.47], [-1.41, 1.09, 17.26], [1.41, 8.03, 17.26], [-5.63, 4.56, 17.26], [-2.81, 6.34, 18.05], [0.0, 8.59, 19.04], [-4.22, 6.89, 19.83], [-1.41, 6.89, 19.83], [-2.81, 3.42, 19.83], [-0.0, 5.2, 20.62], [2.81, 7.45, 21.62], [-1.41, 5.75, 22.4], [-4.22, 5.75, 22.4], [0.0, 9.22, 22.4], [-2.83, 4.07, 23.09], [-5.68, 6.34, 24.21], [-4.2, 4.66, 24.91], [-1.41, 4.63, 24.96], [2.88, 8.04, 24.9], [-0.01, 3.03, 25.74], [-2.85, 5.17, 26.63], [-1.31, 3.66, 27.59], [-4.08, 3.5, 27.36], [0.12, 7.02, 27.61], [-2.7, 1.91, 28.0], [-1.53, 6.86, 39.28], [0.89, 8.34, 39.42], [0.89, 8.34, 36.48], [-1.53, 6.86, 36.45], [-1.52, 6.8, 33.55], [-3.12, 9.34, 33.67], [0.77, 8.27, 30.68], [-1.66, 6.84, 30.67], [-5.55, 7.85, 39.28], [-3.13, 9.34, 39.42], [-3.13, 9.34, 36.48], [-5.55, 7.85, 36.45], [-5.56, 7.89, 33.6], [-7.15, 10.36, 33.54], [-3.17, 9.41, 30.92], [-5.55, 7.98, 30.78], [-9.57, 8.84, 39.28], [-7.15, 10.33, 39.42], [-7.15, 10.33, 36.48], [-9.57, 8.84, 36.45], [-9.56, 8.9, 33.55], [0.07, 4.36, 33.57], [-7.01, 10.46, 30.29], [-9.53, 8.94, 30.64], [-2.33, 2.89, 39.28], [0.08, 4.38, 39.42], [0.08, 4.38, 36.48], [-2.33, 2.89, 36.45], [-2.31, 2.88, 33.52], [-3.95, 5.36, 33.55], [0.05, 4.32, 29.4], [-2.32, 2.94, 30.6], [-0.72, 10.83, 39.28], [-3.94, 5.37, 39.42], [-3.94, 5.37, 36.48], [-0.72, 10.82, 36.45], [-0.7, 10.82, 33.57], [-7.96, 6.38, 33.6], [-4.07, 5.45, 30.64], [-0.74, 10.8, 30.68], [-4.74, 11.82, 39.28], [-7.96, 6.36, 39.42], [-7.96, 6.36, 36.48], [-4.74, 11.82, 36.45], [-4.76, 11.84, 33.57], [4.9, 7.36, 33.55], [-7.84, 6.34, 30.79], [-4.64, 11.88, 30.72], [2.49, 5.87, 39.28], [4.91, 7.35, 39.42], [4.91, 7.35, 36.48], [2.49, 5.86, 36.45], [2.47, 5.82, 33.45], [0.89, 8.32, 33.54], [4.96, 7.3, 30.68], [2.49, 5.86, 30.45]], "relaxed_positions_A": [[-2.81, 7.43, 6.66], [-7.12, 5.73, 7.09], [-4.14, 12.68, 7.09], [-5.63, 9.07, 6.91], [-2.82, 11.05, 7.79], [-5.63, 13.21, 8.62], [-4.2, 11.44, 9.55], [-7.06, 4.5, 9.55], [-2.82, 7.99, 9.54], [-0.0, 9.81, 10.28], [-2.81, 12.01, 11.33], [-1.41, 10.31, 12.11], [-4.22, 10.31, 12.11], [-5.63, 13.79, 12.11], [-2.81, 8.62, 12.9], [-5.63, 10.87, 13.9], [-4.22, 9.17, 14.69], [-1.41, 9.17, 14.69], [-8.44, 5.7, 14.69], [0.0, 7.48, 15.47], [-2.81, 9.73, 16.47], [-1.41, 8.03, 17.26], [-4.22, 8.03, 17.26], [-5.63, 11.51, 17.26], [-8.44, 6.34, 18.05], [-5.63, 8.59, 19.04], [-9.85, 6.89, 19.83], [-7.04, 6.89, 19.83], [-2.81, 10.37, 19.83], [-5.63, 5.2, 20.62], [-2.81, 7.45, 21.62], [-7.04, 5.75, 22.4], [-4.22, 12.7, 22.4], [-5.63, 9.22, 22.4], [-2.81, 11.04, 23.17], [-5.63, 13.23, 24.21], [-4.23, 11.51, 25.0], [-7.06, 4.63, 24.94], [-2.89, 8.07, 24.92], [0.1, 9.91, 25.77], [-2.78, 11.93, 26.73], [-1.43, 10.3, 27.31], [-4.09, 10.29, 27.48], [-5.66, 6.79, 27.55], [-2.63, 8.59, 27.9], [-8.44, 7.43, 6.66], [4.14, 5.73, 7.09], [1.48, 5.73, 7.09], [-0.01, 2.13, 6.91], [2.81, 4.11, 7.79], [-0.0, 6.27, 8.62], [1.43, 4.5, 9.55], [-7.06, 11.44, 9.55], [-8.44, 7.99, 9.54], [-5.63, 9.81, 10.28], [2.81, 5.06, 11.33], [-7.04, 10.31, 12.11], [1.41, 3.37, 12.11], [0.0, 6.84, 12.11], [-8.44, 8.62, 12.9], [0.0, 3.92, 13.9], [1.41, 2.23, 14.69], [-7.04, 9.17, 14.69], [2.81, 5.7, 14.69], [-5.63, 7.48, 15.47], [-8.44, 9.73, 16.47], [-7.04, 8.03, 17.26], [-9.85, 8.03, 17.26], [0.0, 4.56, 17.26], [2.81, 6.34, 18.05], [0.0, 1.64, 19.04], [1.41, 6.89, 19.83], [4.22, 6.89, 19.83], [-8.44, 10.37, 19.83], [-5.63, 12.14, 20.62], [-8.44, 7.45, 21.62], [4.22, 5.75, 22.4], [1.41, 5.75, 22.4], [0.0, 2.28, 22.4], [2.84, 4.07, 23.29], [0.07, 6.36, 24.16], [1.4, 4.68, 25.05], [-7.07, 11.53, 25.16], [-8.49, 8.07, 24.87], [-5.6, 9.85, 26.02], [2.91, 5.12, 26.97], [-7.15, 10.38, 27.96], [1.37, 3.52, 27.62], [5.58, 6.99, 27.61], [-8.66, 8.62, 27.99], [2.81, 7.43, 6.66], [-1.49, 5.73, 7.09], [-4.14, 5.73, 7.09], [-0.01, 9.07, 6.91], [-2.82, 4.11, 7.79], [-5.63, 6.27, 8.62], [-4.2, 4.5, 9.55], [-1.43, 4.5, 9.55], [2.81, 7.99, 9.54], [-0.0, 2.87, 10.28], [-2.81, 5.06, 11.33], [-1.41, 3.37, 12.11], [-4.22, 3.37, 12.11], [-5.63, 6.84, 12.11], [2.81, 8.62, 12.9], [-5.63, 3.92, 13.9], [1.41, 9.17, 14.69], [-1.41, 2.23, 14.69], [-2.81, 5.7, 14.69], [0.0, 0.54, 15.47], [-2.81, 2.78, 16.47], [-1.41, 1.09, 17.26], [1.41, 8.03, 17.26], [-5.63, 4.56, 17.26], [-2.81, 6.34, 18.05], [0.0, 8.59, 19.04], [-4.22, 6.89, 19.83], [-1.41, 6.89, 19.83], [-2.81, 3.42, 19.83], [0.0, 5.2, 20.62], [2.81, 7.45, 21.62], [-1.41, 5.75, 22.4], [-4.22, 5.75, 22.4], [0.0, 9.22, 22.4], [-2.83, 4.1, 23.13], [-5.67, 6.37, 24.25], [-4.2, 4.68, 24.93], [-1.43, 4.64, 24.98], [2.86, 8.02, 24.86], [-0.01, 3.06, 25.78], [-2.85, 5.18, 26.66], [-1.29, 3.68, 27.61], [-4.05, 3.5, 27.34], [0.12, 7.1, 27.63], [-2.68, 1.91, 28.04], [-1.53, 6.84, 39.32], [0.89, 8.33, 39.47], [0.89, 8.33, 36.52], [-1.53, 6.84, 36.49], [-1.51, 6.78, 33.59], [-3.13, 9.32, 33.71], [0.77, 8.27, 30.73], [-1.66, 6.82, 30.64], [-5.55, 7.83, 39.32], [-3.13, 9.32, 39.47], [-3.13, 9.32, 36.52], [-5.55, 7.83, 36.49], [-5.57, 7.87, 33.64], [-7.16, 10.34, 33.55], [-3.15, 9.37, 30.99], [-5.53, 7.94, 30.75], [-9.57, 8.83, 39.32], [-7.15, 10.31, 39.47], [-7.15, 10.31, 36.52], [-9.57, 8.82, 36.49], [-9.57, 8.88, 33.6], [0.08, 4.35, 33.58], [-7.01, 10.42, 30.38], [-9.51, 8.93, 30.64], [-2.33, 2.88, 39.32], [0.08, 4.36, 39.47], [0.08, 4.36, 36.52], [-2.33, 2.87, 36.49], [-2.3, 2.87, 33.59], [-3.94, 5.34, 33.58], [0.04, 4.29, 29.47], [-2.33, 2.91, 30.62], [-0.72, 10.81, 39.32], [-3.94, 5.35, 39.47], [-3.94, 5.35, 36.52], [-0.72, 10.81, 36.49], [-0.7, 10.8, 33.62], [-7.96, 6.36, 33.64], [-4.06, 5.42, 30.72], [-0.76, 10.78, 30.67], [-4.74, 11.8, 39.32], [-7.96, 6.35, 39.47], [-7.96, 6.34, 36.52], [-4.74, 11.8, 36.49], [-4.77, 11.82, 33.61], [4.9, 7.35, 33.58], [-7.86, 6.34, 30.85], [-4.62, 11.85, 30.71], [2.49, 5.85, 39.32], [4.91, 7.34, 39.47], [4.91, 7.34, 36.52], [2.49, 5.85, 36.49], [2.48, 5.8, 33.48], [0.89, 8.3, 33.57], [4.98, 7.27, 30.72], [2.5, 5.86, 30.39]], "largest_force_eV_per_A": 0.069}, "notes_on_the_results": {"warnings": ["Spin–orbit coupling may close or invert Bi₂O₂Te's gap, so its edges may be out by a few tenths of an eV.", "The Fermi level has reached r²SCAN's own conduction band, whose carriers hold it back, so the barriers are less sure. The edges are read just behind the relaxed atoms.", "TbAs has few states at its Fermi level, which its faces, strain or doping can therefore move, and it's calculated without spin–orbit coupling.", "The joined cell has rearranged, moving an atom of Tb in TbAs by 1.2 Å, and another search could end elsewhere.", "The comparison with measurements had no search of the whole zone, and took every spin–orbit shift from r²SCAN, so it doesn't test how the edges of Bi₂O₂Te are found here."], "why_null": "Values of electron_barrier_eV, hole_barrier_eV and interface_dipole_eV that aren't known to be sound are left out."}, "run_times": ["structure search with the learned potential PET-MAD and D3 (191 atoms): 360 s on 16 vCPUs (AMD EPYC).", "r²SCAN+rVV10 potentials and edges of a bulk crystal in our DFT code (5 atoms): 5 s on 16 vCPUs (Intel Xeon).", "HSE06 band edges of a bulk crystal in our DFT code (5 atoms): 6 s on 16 vCPUs (AMD EPYC).", "r²SCAN+rVV10 relaxation of a slab in our DFT code, 3 runs (56 to 191 atoms): 16 to 1,716 s each on 16 vCPUs (AMD EPYC, Intel Xeon).", "r²SCAN+rVV10 single point of a slab in our DFT code, 2 runs (135 to 191 atoms): 193 to 624 s each on 60 vCPUs (AMD EPYC).", "r²SCAN+rVV10 single point of a slab in our DFT code (56 atoms): 43 s on 16 vCPUs (AMD EPYC).", "HSE06 band edges of Bi₂O₂Te, at listed points and over the zone, in our DFT code (5 atoms): 12 s on 16 vCPUs (AMD EPYC).", "HSE06 band edges of Bi₂O₂Te over the zone, without and with spin–orbit coupling, each started from r²SCAN, in our DFT code (5 atoms): 234 s on 16 vCPUs (Intel Xeon)."]}